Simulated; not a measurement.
{"film": "amorphous In₂O₃", "defect": "one Cl in place of an O", "series": "Cl atoms in place of O in amorphous In₂O₃, from site to site", "method": "Plane-wave PAW DFT in our DFT code, at the one k-point (¼, ¼, ¼) and at the film's own fixed lattice. r²SCAN found the structures, with the middle of a smooth cutoff at 330 eV in the searches and then at 540 eV. HSE06, DD-PBE0 and HISS are single points at those structures, at 510 eV. DD-PBE0 has 1/ε∞ = 0.243 of exact exchange, by the film's calculated ε∞, and HISS is a double range-separated hybrid. An even number of electrons was relaxed without spin, and then tested for a lower magnetic state in r²SCAN, but not in the hybrids. \"HSE06, relaxed\" is no single point, but has each structure converged again in HSE06. At each charge DFT relaxed starting structures about the site. Where a first round of those gave a form of the wanted sort, with an even number of electrons, a learned potential proposed more. The lowest form of that sort was taken, which needn't be the lowest in the cell. Where hops were searched, it then settled, step by step, into any lower minimum that it reaches with its charge kept, either over less than 0.2 eV or, if that minimum is no hop away, by a way no higher than its lowest hop. The film wasn't annealed about it. At +1 it's the ion Cl⁻ at the chosen O's site, or within 2.5 Å of it. At −1, r²SCAN searched for a form that traps two further electrons on metals, of which one lies within 4.2 Å of that site or of the ion. Where there is none, or the level (+1/−1) lies over the conduction edge, it's a shallow donor as far as this search shows, and any such trap is at most metastable. Its starts had the ion at or beside its site, so that form and level are for an ion that has had no time to diffuse away. Parting into a neutral vacancy and a distant ion is often lower, and is estimated apart, where both were calculated. That adds the vacancy's formation energy to that of the added ion that is its cell's lowest in r²SCAN, with no interaction or barrier. Charge 0 wasn't searched, since all three traps of one electron that we tested gave it to the band in a larger cell. A hop moves the defect by over 1.5 Å, or changes which anions are bonded to each other. It keeps its charge all the way, and in r²SCAN has a barrier back of at least 0.15 eV. Ways on which the charge leaves for a band weren't aimed at, and don't count. A move of under 2.5 Å counts only if the ion both loses a metal and gains one. Changing places with an O was hardly searched. A hop may only cross the void that it's in, and leaving that can take several times as much, so the lowest doesn't show how mobile it is. Its hops were aimed at places between the film's atoms. Most leave its own site vacant, though an O may move in. Those by way of a second vacancy, which may be far lower, weren't searched. A hop's barrier is r²SCAN's highest saddle over the start, with no zero-point energy or correction for images. Where it has several, those within 0.1 eV of that one were tested too, and some lower ones, as where its prefactor is large. Its rate adds the waiting time over any of them that lengthens the wait by a quarter or more in some method. An untested one may still be the slowest. A rate is along that one way, and counts no time in any minimum but the start. A hop's end may fall further. A single hop may be undone, so these aren't the activation energies of diffusion. Climbing-image nudged elastic bands (NEBs) ran towards the likeliest neighbouring minima. A saddle was sought at each hump, and any that converged was relaxed down both sides, until saddles, or NEBs with no hump, joined the two ends, or a few rounds had run. The lowest hops found are given, with each sort of end in turn. Rates are from harmonic transition-state theory with quantum modes and no thermal expansion, times Skodje and Truhlar's tunnelling factor for a parabolic barrier. A prefactor is one saddle's rate divided by exp(−barrier/kT), so it includes the zero-point energy, which the barrier leaves out. Every method's rate has r²SCAN's prefactor, in which any other mode within 15 cm⁻¹ of zero counts as 15. The modes are the whole cell's, at the lower cutoff. Structures and charges are r²SCAN's. A way that was still unjoined after a few rounds of NEBs was dropped, unless those put it under every joined hop, in which case more were run. In, Ga and Zn count as bonded to O, F or N within 2.65, 2.35 and 2.5 Å, and to Cl within 0.35 more. Two anions are bonded within 2.1 Å, or 2.3 with Cl. A metal's count of O leaves out an added O₂. Its bond to O is broken or made if it passes that length by 0.15 Å on both sides.", "film's_making": "The film is modelled by 7 cubic, periodic and stoichiometric cells of 180 atoms, with no surface and no hydrogen of their own. A learned potential cooled each from a melt, at 30 K/ps from 1,900 to 700 K, at no pressure. Most compositions were cooled more slowly, but those like this one then tend to crystallise. 5 more of this film's cells were dropped for beginning to crystallise. r²SCAN relaxed the cells to zero pressure, though a cube keeps a shear stress of about 1 GPa, and aged them: it put a vacancy (neutral, and +2) or a proton at each O, or a hydride beside each metal atom, relaxed, undid that and relaxed again, and kept any form that was over 0.04 eV lower with no O–O or metal–metal bond. A wider search can still find lower ones. A sputtered or ALD film isn't made so, and its structure may differ.", "known_errors": "At 14 sites of seven such defects in two compositions, r²SCAN's search was repeated with about twice the starts and paths. Two, of F and Cl in an O's place, found lower starts and hadn't ended. Of the others' 14 lowest barriers, eight stayed within 0.05 eV, and six fell, by 3 to 23%, so a lower hop is often missed. Converged again in cells four times as large, in r²SCAN at the lower cutoff, 13 barriers moved by 0.06 eV (root mean square; 4% of their mean), and one of them by about 20%. Another, which moves 26 atoms, didn't converge there. At the same structures, 94 r²SCAN barriers, none of them O₂'s, differed in VASP by 0.05 eV (root mean square; 4% of their mean), and the oxide ion's by 9%. Against the RPA at the same structures, 131 barriers of F, Cl, N₂ and the oxide ion differed by 8% in r²SCAN, 4% in HSE06, 5% in DD-PBE0 and 14% in HISS (root mean squares, over their mean of 1.3 eV). These defects' prefactors weren't tested, and nor was the harmonic approximation.", "lab_check": "We know of no measured barrier or rate that is surely this defect's, so these values are unchecked.", "cell": {"atoms": "In72 O108", "side_Å": 13.55, "film's_density_g/cm³": 6.77}, "site": "cell 2, site 152 (In4), an O that was chosen at random, apart from its cell's others", "charges": [{"charge": "+1", "start": {"it_is": "a chloride ion", "its_anions": [{"atom": "Cl", "its_metals_(and_how_many_O_each_has)": "In at 2.48 Å (5 O), In at 2.67 Å (5 O), In at 2.74 Å (5 O), In at 2.76 Å (4 O)", "Bader_charge_e": -0.65}]}, "search": "18 relaxations at neighbouring places, 8 NEBs and 5 saddles, some of which may be the same", "hops": [{"hop": "Cl moves to another place", "its_move_Å": 3.03, "its_metals": {"kept": "In", "lost": "In3", "gained": "In2"}, "from_its_site_at_the_start_and_the_end_Å": [0.4, 2.7], "an_O_ends_within_1_Å_of_where_it_was": false, "saddles_on_the_way": 2, "film's_change": {"furthest_move": "Cl by 3.03 Å", "move_over_0.5_Å": "1 Cl, 7 O and 4 In", "bonds_broken": "7 In–O", "bonds_made": "7 In–O"}, "saddle": {"its_unstable_mode_moves_most": "Cl", "its_anions": [{"atom": "Cl", "its_metals_(and_how_many_O_each_has)": "In at 2.43 Å (5 O), In at 2.48 Å (4 O)", "Bader_charge_e": -0.63}], "atoms_within_3.5_Å_of_the_moving_Cl_xyz": "Cl 0.00 0.00 0.00; In -0.27 -2.10 -1.20; In -2.04 1.33 0.46; O -0.31 2.60 0.60; O 1.83 -2.11 -0.07; O 2.53 1.35 -0.82; In 0.87 2.61 -1.24; O -2.97 -0.05 -0.79; O -1.67 -2.58 0.26; In 2.81 -0.73 -1.27; O 1.22 -1.43 -2.64; O 1.90 1.28 2.30; In 1.87 -0.84 2.67; O -0.07 -1.39 3.17", "imaginary_wavenumber_cm⁻¹": 62}, "end": {"it_is": "a chloride ion", "its_anions": [{"atom": "Cl", "its_metals_(and_how_many_O_each_has)": "In at 2.59 Å (4 O), In at 2.70 Å (5 O), In at 2.72 Å (4 O)", "Bader_charge_e": -0.68}]}, "end_over_the_start_eV": {"r²SCAN": 0.07, "HSE06": 0.34, "DD-PBE0": 0.32, "HISS": 0.59, "HSE06, relaxed": 0.33}, "barrier_eV": {"r²SCAN": 1.27, "HSE06": 1.44, "DD-PBE0": 1.43, "HISS": 1.68, "HSE06, relaxed": 1.4}, "barrier's_range_across_methods": {"eV": 0.41, "percent_of_their_mean": 29}, "zero-point_change_eV": -0.05, "rates": {"100 °C": {"prefactor_THz": 63.0, "log10_of_the_rate_per_second": {"r²SCAN": -3.3, "HSE06": -5.6, "DD-PBE0": -5.5, "HISS": -8.9, "HSE06, relaxed": -5.2}, "range_in_decades": 5.6}, "250 °C": {"prefactor_THz": 52.0, "log10_of_the_rate_per_second": {"r²SCAN": 1.5, "HSE06": -0.1, "DD-PBE0": -0.1, "HISS": -2.5, "HSE06, relaxed": 0.2}, "range_in_decades": 4.0}, "400 °C": {"prefactor_THz": 48.0, "log10_of_the_rate_per_second": {"r²SCAN": 4.2, "HSE06": 2.9, "DD-PBE0": 3.0, "HISS": 1.1, "HSE06, relaxed": 3.2}, "range_in_decades": 3.1}}}], "barriers_of_the_other_hops_that_were_found,_in_r²SCAN_at_the_lower_cutoff_eV": [2.68]}], "note_on_the_runs": "A run of rough relaxations has up to four, with the time of all and the steps of the longest.", "run_times": ["rough r²SCAN relaxations of a search, in our DFT code, 5 runs (180 atoms): 392 to 2,314 s each on 4 vCPUs (AMD EPYC, Intel Xeon).", "rough r²SCAN bands, with their saddles and descents, in our DFT code, 8 runs (180 atoms): 550 to 14,059 s each on 4 vCPUs (AMD EPYC, AMD EPYC 9755, Intel Xeon).", "r²SCAN saddle search and single point, in our DFT code (180 atoms): 442 s on 8 vCPUs (Intel Xeon).", "single points in HSE06, DD-PBE0, HISS, with the search for lower states, in our DFT code, 2 runs (180 atoms): 40 to 41 s each on one H100.", "HSE06 saddle search and single point, in our DFT code (180 atoms): 37 s on one H100.", "r²SCAN relaxation and single point, in our DFT code (180 atoms): 258 s on 8 vCPUs (AMD EPYC).", "HSE06 relaxation and single point, in our DFT code (180 atoms): 22 s on one H100.", "the whole cell's rough r²SCAN force constants, by finite differences, in our DFT code, 2 runs (180 atoms): 264 to 268 s each on one H100."]}